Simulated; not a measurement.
{"formula": "ScMnCo4", "space_group": "F-43m", "property": "magnetic ground state among collinear orders", "method": {"name": "r²SCAN", "program": "dft", "known_error": "On metals of V to Ni other than oxides and halides in our tests, it told rightly whether a magnet has a net moment or is an antiferromagnet in 82 of 96, made strong magnets' net moments 14% too large on average, and gave moments to 13 of 22 that have no magnetic order. Its competing phases and elements may have used one too. Put on one zero, their energies agreed within 0.13 meV per atom in nine of ten, but about one magnetic run in fifty ended in another state."}, "notes": ["The moments are spins alone, and a site's is that within a sphere whose radius is about 0.4 of its atom's shortest bond.", "Moments that are too large can reverse the polarisation's sign, as they do in iron.", "In our tests r²SCAN made most magnetic metals' net moments too large, a few by over half. A weak moment can be several times too large, and even a large one may not be real."], "caution": "Some of these results are doubtful; see the notes after them.", "structure": {"cell": {"a": 6.781}, "sites": [["Sc", "4a", 0, 0, 0], ["Mn", "4c", 0.25, 0.25, 0.25], ["Co", "16e", 0.6246, 0.6246, 0.6246]], "relaxed_in": "r²SCAN", "starting_structure": "a guess, made by putting other elements into another crystal's structure, and relaxing or resizing it with learned potentials"}, "values": {"magnetic_order": "ferromagnetic", "kind_of_order_is_decided_in_this_method": true, "net_moment_μB_per_formula_unit": 9.9, "magnetisation_T": 1.48, "site_moments_μB": {"Sc": -0.38, "Mn": 3.84, "Co": 1.82}, "spin_polarisation_at_fermi_level_percent": -77, "list_of_orders": [{"order": "parallel spins", "energy_meV_per_magnetic_atom": 0}, {"order": "spins opposed in 1/3 of the Co–Co pairs at 2.40 Å and 1/3 of the Co–Mn pairs at 2.81 Å", "energy_meV_per_magnetic_atom": 151}, {"order": "spins opposed in 1/4 of the Co–Co pairs at 2.40 Å and 1/4 of the Co–Mn pairs at 2.81 Å", "energy_meV_per_magnetic_atom": 156}, {"order": "Co opposed to Mn (spins opposed in none of the Co–Co pairs at 2.40 Å and all of the Co–Mn pairs at 2.81 Å)", "energy_meV_per_magnetic_atom": 212}]}, "ground_state": {"method": "r²SCAN", "program": "dft", "energy_above_hull_meV_per_atom": 0}, "notes_on_the_results": {"notes": ["By their coarse meshes of k-points, the list's energies can be several meV off.", "The polarisation is averaged over about 0.1 eV, and is negative since it favours the minority spin.", "The opposed moments on Sc are too small to count in the order's name, and over 0.5 μB they would make it ferrimagnetic.", "This is the lowest state found from 11 collinear starts. The list's distances and energies, per Mn or Co atom, are from rougher runs with fewer k-points, on the structure relaxed from parallel spins. With the two compared states relaxed and with the full k-points, the best other state lies 121 meV per Mn or Co atom higher. The list leaves out further states, from +183 up."]}}